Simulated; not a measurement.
{"formula": "Fr2LiEuAt6", "space_group": "Fm-3m", "property": "relaxed structure and formation energy", "method": {"name": "r²SCAN+rVV10", "program": "our DFT code", "known_error": "On compounds with a large volume per atom in our tests, it missed measured formation enthalpies by 0.06 eV per atom and volumes by 1.7% on average."}, "notes": ["DFT took every step of the relaxation. No distortion of lower symmetry was looked for, except any that an order of spins or orbitals brings, so the crystal may be unstable against one.", "The values with spin–orbit coupling rest on a further run, with no atom moved and the spins started along c. All the others leave it out. In our tests on six compounds, our DFT code and VASP differed by 0.01 eV per atom on average in the coupling's effect on the formation energy.", "The hull is built from a list of measured and predicted phases of these elements, in the same method. Most of those were relaxed by a learned potential and then loosely by DFT, which in a few left the potential's cell as it was.", "The states at the Fermi level are averaged over about 0.1 eV.", "Our list of phases has no other structure of this formula, so none was compared.", "Nearly all the compounds of At and Fr from which the hull is built are copies of like elements' compounds, so a missing competing phase is likelier than usual.", "r²SCAN puts Eu's filled 4f levels too high, which narrows the gap of a compound of divalent Eu or closes it, and its volume can be 5% too small. Spin–orbit coupling, left out unless a result names it, is strong in At. In our r²SCAN tests it raised four astatides' formation energies by 0.2 eV per At atom, lowered KAtF₄'s by as much, and narrowed the astatides' gaps by up to 0.9 eV.", "Astatine and francium have no stable isotopes, so this crystal is radioactive."], "caution": "Some of these results are doubtful; see the notes after them.", "structure": {"cell": {"a": 12.326}, "sites": [["Fr", "8c", 0.25, 0.25, 0.25], ["Li", "4a", 0, 0, 0], ["Eu", "4b", 0.5, 0.5, 0.5], ["At", "24e", 0.2426, 0, 0]], "relaxed_in": "r²SCAN+rVV10", "before_relaxation": {"source": "a guess, made by putting other elements into another crystal's structure, with its cell estimated from like compounds, by learned potentials and a fit to DFT's volumes", "space_group": "Fm-3m", "cell": {"a": 12.693}, "sites": [["Fr", "8c", 0.25, 0.25, 0.25], ["Li", "4a", 0, 0, 0], ["Eu", "4b", 0.5, 0.5, 0.5], ["At", "24e", 0.2451, 0, 0]]}}, "values": {"formation_energy_eV_per_atom": -1.323, "energy_above_hull_meV_per_atom": 17, "band_gap_eV": 0.0, "states_at_fermi_level_per_eV_per_atom": 0.76, "unenhanced_sommerfeld_coefficient_mJ_per_K2_per_mol_of_atoms": 1.79, "density_g_per_cm3": 6.61, "volume_Å3_per_atom": 46.82, "magnetic_order": "ferromagnetic", "kind_of_order_is_decided_in_this_method": false, "net_moment_μB_per_formula_unit": 6.08, "formation_energy_with_spin_orbit_eV_per_atom": -1.239, "band_gap_with_spin_orbit_eV": 0.0, "states_at_fermi_level_with_spin_orbit_per_eV_per_atom": 0.74, "dimensions_of_bonding": 3, "is_polar": false, "nearest_neighbours_Å": {"Li–At": 2.99, "Eu–At": 3.17, "Fr–At": 4.36}, "neighbours": {"Fr": "12 At at 4.36 Å [FrAt₁₂ cuboctahedron]", "Li": "6 At at 2.99 Å [LiAt₆ octahedron]", "Eu": "6 At at 3.17 Å [EuAt₆ octahedron]", "At": "1 Li at 2.99 Å, 1 Eu at 3.17 Å and 4 Fr at 4.36 Å"}, "lowest_mixture_of_other_formulas": [{"formula": "FrEuAt3", "space_group": "Cmcm", "share_of_atoms": 0.5, "formation_energy_eV_per_atom": -1.582, "structure_is_by_analogy": true}, {"formula": "FrLi2At3", "space_group": "Cmcm", "share_of_atoms": 0.3, "formation_energy_eV_per_atom": -1.286, "structure_is_by_analogy": true}, {"formula": "FrAt3", "space_group": "Pnma", "share_of_atoms": 0.2, "formation_energy_eV_per_atom": -0.815, "structure_is_by_analogy": true}], "energy_above_that_mixture_meV_per_atom": 17}, "notes_on_the_results": {"notes": ["Opposed spins lay about as low or lower in the rougher runs, and that order may not have been relaxed in the structure by which parallel spins then gained, so the kind of order isn't decided.", "The formation energy is relative to bcc Fr (a calculated form, as the solid has never been made), bcc Li, distorted bcc Eu (antiferromagnetic in r²SCAN+rVV10) and solid At₂ (a calculated form, as the solid has never been made).", "The relaxed crystal is itself among the listed phases, one built by analogy with a form of Cs₂LiNdI₆.", "A distortion to a lower symmetry strains the crystal by up to 1.5%, which is averaged out in the structure that is given.", "r²SCAN+rVV10 can choose the wrong magnetic order in a metal."]}, "run_times": {"relaxation_and_ground_state": ["Our DFT code, r²SCAN+rVV10 single point, 2 runs (10 atoms, spin-polarised): 1.8 min (3×3×3 k-mesh) and 1.9 min (4×4×4 k-mesh, light settings) on 4 vCPUs (Intel Xeon).", "Our DFT code, r²SCAN+rVV10 single point, 5 runs (spin-polarised): from 32 s (20 atoms, 32 k-points, light settings) to 4.7 min (40 atoms, 16 k-points, light settings) on 16 vCPUs, summing to 13 min.", "Our DFT code, r²SCAN+rVV10 relaxation, 6 runs (spin-polarised): from 86 s (10 atoms, 256 k-points, 2 steps) to 3.5 h (40 atoms, 24 k-points, 21 steps) on 16 vCPUs, summing to 4.4 h.", "Our DFT code, r²SCAN+rVV10 relaxation, 2 runs (40 atoms, 64 k-points, spin-polarised, 2 steps): 23 to 47 min each on 32 vCPUs (Intel Xeon).", "Our DFT code, r²SCAN+rVV10 single point with band energies, 2 runs (10 atoms, 192 k-points, spin-polarised): 3.7 min (bands at 5 k-points) and 6.2 min (bands at 150 k-points) on 16 vCPUs (Intel Xeon).", "Our DFT code, r²SCAN+rVV10 single point with density of states (10 atoms, 48 k-points, 384-point k-mesh for the density of states, spin-polarised): 2.2 min on 16 vCPUs (Intel Xeon).", "Our DFT code, r²SCAN+rVV10+SOC single point with density of states (10 atoms, 48 k-points, 384-point k-mesh for the density of states): 14 min on 16 vCPUs (Intel Xeon).", "Together these used 119 vCPU-hours."]}}